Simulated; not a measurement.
{"series": "Adsorption of SiMeCl3 on bare oxides", "what_changes": "the oxide", "about": "These values are gathered from the members' own records, and the series may have further members that aren't given here. A pair of members is compared in the methods that have both. The methods disagree on it if two put it in opposite orders, each by more than any stated margin, and it's otherwise too close to tell if one is within that margin. Signs are counted likewise. A percentage is null where the mean size is within the margin. Agreement between methods doesn't show that they're right.", "quantities": [{"quantity": "adsorption energy, in eV", "methods_and_checks": ["Plane-wave PAW DFT, with one adsorbate in a periodic slab's cell. A learned potential proposed the poses, r²SCAN+rVV10 relaxed the best, and the other functionals took its lowest structure, which they relaxed again on metals and left as it was elsewhere, so another form may be lower in them. Each value is for the lowest structure found in which the adsorbate stays whole, counted from the clean slab and the free adsorbate, and is negative for binding. A member that reacted in every start, or in effect in its lowest structure, is missing. Reactions weren't searched for and no barrier was calculated, so a member with no remark on a lower product may be only metastable too. Members can also differ in their cell, as each one's coverage shows, and unlike surfaces in their slab's thickness and in how fully they're ended."], "members": [{"member": "bare α-Al₂O₃(0001)", "note": "0.7 per nm²; Cl bonded to the surface's Al at 2.42 Å; the search also met a lower product of a reaction, at -2.46 eV in r²SCAN+rVV10; its class is unchecked against measurements", "r²SCAN+rVV10": -0.92, "rev-vdW-DF2": -0.81, "RPBE-D3": -0.86, "HSE06-D3": -1.11, "ωB97M-V": -0.94}, {"member": "bare anatase TiO₂(101)", "note": "0.9 per nm²; Cl bonded to the surface's Ti at 2.96 Å; the search also met a lower product of a reaction, at -1.77 eV in r²SCAN+rVV10; its class is unchecked against measurements", "r²SCAN+rVV10": -0.81, "rev-vdW-DF2": -0.65, "RPBE-D3": -0.65, "HSE06-D3": -0.95, "ωB97M-V": -0.86}, {"member": "bare monoclinic ZrO₂(-111)", "note": "0.8 per nm²; Cl bonded to the surface's Zr at 2.66 Å; the search also met a lower product of a reaction, at -2.95 eV in r²SCAN+rVV10; its class is unchecked against measurements", "r²SCAN+rVV10": -1.46, "rev-vdW-DF2": -1.18, "RPBE-D3": -0.92, "HSE06-D3": -1.75, "ωB97M-V": -1.6}, {"member": "bare monoclinic HfO₂(-111)", "note": "0.8 per nm²; Cl bonded to the surface's Hf at 2.64 Å; the search also met a lower product of a reaction, at -3.00 eV in r²SCAN+rVV10; its class is unchecked against measurements", "r²SCAN+rVV10": -1.56, "rev-vdW-DF2": -1.23, "RPBE-D3": -0.97, "HSE06-D3": -1.79, "ωB97M-V": -1.67}], "agreement": {"margin": 0.05, "all methods": {"on_each_member's_sign": {"agree": 4, "disagree": 0}, "on_each_pair's_order": {"agree": 5, "disagree": 0, "too_close_to_tell": 1}}, "rev-vdW-DF2 against r²SCAN+rVV10": {"on_each_member's_sign": {"agree": 4, "disagree": 0}, "on_each_pair's_order": {"agree": 5, "disagree": 0, "too_close_to_tell": 1}, "mean_difference": 0.22, "mean_absolute_difference_as_percent_of_the_mean_size": 18.5, "mean_absolute_difference_in_changes_between_members_as_percent_of_their_mean_size": 28.0}, "RPBE-D3 against r²SCAN+rVV10": {"on_each_member's_sign": {"agree": 4, "disagree": 0}, "on_each_pair's_order": {"agree": 5, "disagree": 0, "too_close_to_tell": 1}, "mean_difference": 0.338, "mean_absolute_difference_as_percent_of_the_mean_size": 28.4, "mean_absolute_difference_in_changes_between_members_as_percent_of_their_mean_size": 70.6}, "HSE06-D3 against r²SCAN+rVV10": {"on_each_member's_sign": {"agree": 4, "disagree": 0}, "on_each_pair's_order": {"agree": 5, "disagree": 0, "too_close_to_tell": 1}, "mean_difference": -0.212, "mean_absolute_difference_as_percent_of_the_mean_size": 17.9, "mean_absolute_difference_in_changes_between_members_as_percent_of_their_mean_size": 17.6}, "ωB97M-V against r²SCAN+rVV10": {"on_each_member's_sign": {"agree": 4, "disagree": 0}, "on_each_pair's_order": {"agree": 6, "disagree": 0}, "mean_difference": -0.08, "mean_absolute_difference_as_percent_of_the_mean_size": 6.7, "mean_absolute_difference_in_changes_between_members_as_percent_of_their_mean_size": 15.1}}}]}